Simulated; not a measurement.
{"property": "binding of a point defect to a dislocation", "host": "Pt", "host_structure": "fcc", "dislocation": "1/2⟨110⟩ edge dislocation", "burgers_vector": "1/2⟨110⟩, 2.77 Å long", "line": "⟨112⟩", "glide_plane": "{111}", "defect": "Fe in place of Pt", "series": ["Substitutes for Pt, and its vacancy, at the 1/2⟨110⟩ edge dislocation in Pt, by defect", "Fe in place of Pt at the dislocations of Pt, by dislocation", "Substitutional Fe at the 1/2⟨110⟩ edge dislocation in fcc elements, by host"], "definition": "The defect's energy in the perfect crystal less that at its best place found at the core, each over the same cell without it, so that a positive value means attraction. The defect is defined by the atoms added and removed, and may take any shape.", "cell": "A periodic cell of 744 atoms, 9.6 Å long along the line, has two straight dislocations of opposite sign. Each lies 25 Å from the nearest other, and the cell was strained to cancel its mean normal stresses across the line, which leaves shear stresses of up to 0.5 GPa. Like dislocations repeat every 43 Å on a glide plane, which makes a split or spread core narrower than a lone one. One dislocation takes the defect.", "method": "Plane-wave PAW DFT in our DFT code, at 0 K, with no vibrations or spin–orbit coupling. Every run has a cutoff of 330 eV (the middle of its fade, and below the program's default for many elements), with our DFT code's larger frozen core for Pt, and Gaussian smearing of 0.25 eV. PBEsol relaxed the structures, at its own lattice. The values in r²SCAN and RPBE are single points on those, scaled to each one's own volume. Each supercell's energy follows our DFT code's search for lower electronic states, magnetic ones included. The reference is a perfect supercell of 288 atoms with the same length along the line. Forces are under 0.02 eV/Å, with the atoms over 11 Å across the line from the defect held, on a 1×1×2 k-mesh that is shifted by a quarter step. Half-shifted meshes of 1×2×6 and 3×3×7 in the two cells, run from the same moments with no new search, change PBEsol's binding by +0.00 eV, which is added to each method's value. They also decide between places within 0.08 eV.", "search": "At the core the learned potential PET-OMat made 47 relaxations, from unlike sites and from random leaps. DFT relaxed 6 structures: the lowest of those and some sites picked for their strain or bonding. The perfect crystal was searched likewise, with 1 in DFT.", "known_errors": "This kind of calculation narrowly missed its check against measurements. r²SCAN gave 9 of 13 bindings within a factor of 1.5 (median error 18%), while H in Al, N in Fe, O in Ta and Ag in Al were 36 to 70% too weak. Differences between like cases had 13 of 16 signs right, but a median error of 53%, where 50% was allowed. That covers only the hosts Al, Fe, Ni, Cu, Ag, Ta and W. In a test with embedded-atom potentials, this cell bound a vacancy 16% more strongly in Al and 26% more strongly in Cu than a cell over twice as wide. In 5 DFT repeats, a line at least half as long again changed the binding by 0.015 eV (3%) on average. In 11 random cases, a search twice as wide and from another seed changed none by over 0.03 eV (3%). On nine bindings in Al, Cu, Mo and W, eight of them in smaller cells, r²SCAN in VASP differed by 0.012 eV (2%) on average, and by at most 0.035 eV (9%). On 27 in Al, Nb and Ta it differed by 0.029 eV (4%) on average, and most for Fe, whose moments differed too: by 0.12 eV (14%) in Ta, and by 0.23 eV in Nb, where our DFT code found no binding. In 58 tests of r²SCAN, PBEsol and RPBE on small cells, these settings gave forces within 0.5% of those at 600 eV with the default cores.", "doubts": ["Some of these results are doubtful; see the notes after them."], "binding_energy_eV": {"PBEsol": -0.03, "r²SCAN": -0.07, "RPBE": -0.04}, "agreement": "At least one is within 0.03 eV of zero, so the sign is unsure. They span 0.04 eV, or 86% of their mean size.", "by_place": {"about": "PBEsol's binding at each unlike place that it relaxed, on the relaxations' mesh, plus the finer meshes' change of the best place's binding. So the other rows can be 0.1 eV off.", "columns": ["x from the core's middle (Å)", "y", "the clean site's volume (% over the crystal's)", "nearest atoms", "binding (eV)"], "rows": [[-0.5, -3.3, -0.8, "12 Pt at 2.64–2.83 Å", -0.03], [7.8, -12.2, -0.1, "12 Pt at 2.71–2.74 Å", -0.02, "between the dislocations"], [2.2, -1.0, -1.5, "11 Pt at 2.55–2.78 Å", -0.07], [-3.1, -1.0, -1.6, "11 Pt at 2.55–2.77 Å", -0.1], [3.5, -1.0, -1.5, "11 Pt at 2.55–2.77 Å", -0.11], [-0.5, 1.3, 8.3, "12 Pt at 2.60–3.08 Å", -0.15]]}, "structures_in_PBEsol": {"about": "Of the main states. Atoms are given in Å from the guest, with z along the line, and at the core y normal to {111}. The crystal's nearest neighbours are 2.77 Å apart. A Löwdin charge depends on its basis, and suits only a comparison of the two places.", "clean_core": {"atoms_unlike_the_crystal's_by_common_neighbour_analysis_in_4.80_ang_of_line": {"hcp": 6, "other": 8}}, "at_the_core": {"ang_from_the_core's_middle": 3.3, "side": "the extra half-plane's (compressed)", "clean_site's_Voronoi_volume_percent_over_the_crystal's": -0.8, "nearest_atoms": "12 Pt at 2.64–2.83 Å", "ang_off_its_site": 0.01, "host_atoms_that_moved_over_0.3_bonds": 0, "Lowdin_charge_e": 0.61, "moment_added_to_the_cell_muB": 4.8, "guest's_Hirshfeld_moment_muB": 3.15, "atoms": ["Fe 0.00 0.00 0.00", "Pt 2.64 0.00 0.01", "Pt -2.65 0.03 0.02", "Pt 1.33 0.00 2.36", "Pt -1.33 -0.01 -2.37", "Pt -1.33 0.01 2.37", "Pt 1.33 -0.02 -2.37", "Pt -1.35 -2.24 -0.75", "Pt -1.29 2.29 0.72", "Pt 1.33 -2.26 -0.76", "Pt 1.32 2.29 0.70", "Pt -0.01 -2.25 1.61", "Pt 0.01 2.28 -1.67", "Pt -2.60 2.35 -1.63", "Pt 2.62 2.32 -1.66", "Pt 0.01 2.34 3.10", "Pt -2.72 -2.25 1.65", "Pt 2.70 -2.28 1.64", "Pt -0.01 -2.30 -3.17"]}, "in_the_perfect_crystal": {"nearest_atoms": "12 Pt at 2.72–2.73 Å", "ang_off_its_site": 0.0, "host_atoms_that_moved_over_0.3_bonds": 0, "Lowdin_charge_e": 0.62, "moment_added_to_the_cell_muB": 5.1, "guest's_Hirshfeld_moment_muB": 3.18, "atoms": ["Fe 0.00 0.00 0.00", "Pt 0.00 2.23 -1.57", "Pt 0.00 -2.23 1.57", "Pt 2.73 0.00 0.00", "Pt -2.73 0.00 0.00", "Pt 1.36 2.23 0.79", "Pt -1.36 -2.23 -0.79", "Pt 1.36 -2.23 -0.79", "Pt -1.36 2.23 0.79", "Pt -1.36 0.00 2.37", "Pt 1.36 0.00 -2.37", "Pt 1.36 0.00 2.37", "Pt -1.36 0.00 -2.37", "Pt 2.77 2.26 -1.60", "Pt -2.77 -2.26 1.60", "Pt -2.77 2.26 -1.60", "Pt 2.77 -2.26 1.60", "Pt 0.00 -2.26 -3.21", "Pt 0.00 2.26 3.21"]}}, "notes_on_the_results": {"doubts": ["The defect's moment at the core is 6.7 μB in r²SCAN, but its structure was relaxed with 4.8.", "The defect's moment in the perfect crystal is 9.4 μB in r²SCAN, but its structure was relaxed with 5.1.", "The defect is hardly bound or is repelled, so the value is only that of the best place tried, 3 Å from the core's middle, and would tend to zero farther out."]}, "run_times": ["PBEsol relaxation of the host alone in the dipole's cell, with a search for lower electronic states, in our DFT code (744 atoms): 290 s on one H100.", "a search of a defect's sites and shapes, with the learned potential PET-OMat, 2 runs (288 to 744 atoms): 79 to 161 s each on 16 vCPUs (AMD EPYC 9755).", "PBEsol relaxation of the defect in the dipole's cell, with a search for lower electronic states, in our DFT code, 6 runs (744 atoms): 205 to 235 s each on one H100.", "PBEsol single point of the host alone in the dipole's cell, on a finer mesh, in our DFT code (744 atoms): 51 s on one H100.", "PBEsol single point of the defect in the dipole's cell, on a finer mesh, in our DFT code, 3 runs (744 atoms): 213 to 217 s each on one H100.", "r²SCAN single point of the defect in the dipole's cell, with a search for lower electronic states, in our DFT code (744 atoms): 245 s on one H100.", "r²SCAN single point of the host alone in the dipole's cell, with a search for lower electronic states, in our DFT code (744 atoms): 395 s on one H100.", "RPBE single point of the defect in the dipole's cell, with a search for lower electronic states, in our DFT code (744 atoms): 158 s on one H100.", "RPBE single point of the host alone in the dipole's cell, with a search for lower electronic states, in our DFT code (744 atoms): 213 s on one H100.", "PBEsol relaxation of the host alone in the perfect supercell, with a search for lower electronic states, in our DFT code (288 atoms): 32 s on one H100.", "PBEsol relaxation of the defect in the perfect supercell, with a search for lower electronic states, in our DFT code (288 atoms): 34 s on one H100.", "PBEsol single point of the host alone in the perfect supercell, on a finer mesh, in our DFT code (288 atoms): 36 s on one H100.", "PBEsol single point of the defect in the perfect supercell, on a finer mesh, in our DFT code (288 atoms): 80 s on one H100.", "r²SCAN single point of the defect in the perfect supercell, with a search for lower electronic states, in our DFT code (288 atoms): 39 s on one H100.", "r²SCAN single point of the host alone in the perfect supercell, with a search for lower electronic states, in our DFT code (288 atoms): 52 s on one H100.", "RPBE single point of the defect in the perfect supercell, with a search for lower electronic states, in our DFT code (288 atoms): 25 s on one H100.", "RPBE single point of the host alone in the perfect supercell, with a search for lower electronic states, in our DFT code (288 atoms): 32 s on one H100."]}